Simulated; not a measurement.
{"title": "Diffusion of H through Os, as an interstitial", "series": ["H in elemental metals, between the sites", "Light impurities in Os, between the sites"], "method": "Plane-wave PAW DFT in VASP 6.6.1, in a neutral periodic cell of the ideal crystal, of fixed size, with no spin–orbit coupling. The supercells have no spin, though PBEsol tested the guest's main structures for a moment. The learned potentials PET-OMat-S 1.0 and PET-MAD-S 1.6 proposed structures and shaped the optimiser's steps, and give none of the values. r²SCAN relaxed them with quicker settings: a coarse 3×3×2 k-mesh, a smearing of 0.2 eV, a cutoff of 400 eV, and softer PAW datasets, some with fewer semicore shells. Those also gave the guest's force constants, by central differences with the host held still. Its final energies are single points at 500 eV, with the recommended or harder datasets, on a 5×5×5 mesh in the coarse mesh's density (Harris's energy), extrapolated from a smearing of 0.1 eV to none. For those each structure was given any symmetry that it had within 0.1 Å, and stretched to those datasets' lattice, which was relaxed at 800 eV. r²SCAN+rVV10, PBEsol and RPBE gave single points at those structures on the coarse mesh, stretched to each one's own lattice (for r²SCAN+rVV10 only to first order, by the pressure), and take r²SCAN's correction for the mesh and its force constants. Each relaxed its own gases and elements.", "search": "Between them the potentials found 4 forms and tried 35 paths. r²SCAN's runs on those that could matter numbered 7 for single points, 1 for relaxations and 3 for searches for saddles. Each new saddle that converged was followed down to its ends. Twenty random cases were searched again, harder and from another seed but with the same potentials. They gave no path that was over 0.02 eV (1%) lower. The guest may push out a host atom that stays near, but the crystal has no other defect. In a real film, grain boundaries are often much faster than the lattice.", "definitions": "A migration barrier is the highest saddle of the lowest path found on which the guest can travel without end in those directions, over its lowest form. Directions are on the conventional cell's three axes. The diffusivity is a lone interstitial's, from harmonic transition-state theory for each hop found, summed over the crystal's network of them. It counts only the guest's own vibrations, and leaves out the host's, tunnelling, recrossing, expansion, melting and changes of phase. The theory fails where a barrier is under a few kT, and an error of 0.1 eV is 0.75 decades at 400 °C. The activation energy and D₀ are those of the tangent to ln D against 1/kT. The permeability is the interstitials' steady flux times a film's thickness, with 1 bar of each named gas on one side and no guest on the other. It assumes a dilute solution, surfaces in equilibrium with the gases, and that no compound of the guest forms, so under a reactive gas it's only a coefficient, to be scaled down to the guest's real activity. A relaxation volume is the defect's swelling of the crystal at a fixed shape: the rise in the cell's pressure times its volume, over the bulk modulus for an even scaling of the perfect crystal. A free crystal's can differ much where the crystal is anisotropic or its atoms shift under pressure, and a small one even in sign. The strain energy is roughly what the even swelling would release, and hasn't been taken off.", "known_errors": "The main method was set against measurements of hydrogen in metals: 7 activation energies were off by 22% on average (0.05 eV, at worst 0.19, and 5 too high), and their changes between hosts by 44%, with the right sign in 11 of the 12 large ones; 6 diffusivities were off by 0.3 decades on average (at worst 0.6, and 4 too high). That missed our marks for the activation energies. Any other quantity here is unchecked. In tests, a still finer mesh moved barriers by up to 0.04 eV (3%) in eight cases, harder datasets at 600 eV by up to 0.01 eV (1%) in six, and a self-consistent density by as much in five. The fine mesh's own correction can be 0.2 eV (about 10%), so the path that the coarse one chose may not be quite the lowest. The cell's size wasn't tested. Relaxation volumes come from the coarse mesh, and were up to 12% off for five interstitials, and probably about 20% for copper's vacancy, though one doubtful test gave 50%. A hop that seemed to lie well under the highest had only one single point, which can miss its top.", "host": {"name": "Os", "structure": "hexagonal close-packed", "space_group": "P6_3/mmc (194)", "r²SCAN lattice constants, Å": [2.74, 2.74, 4.322], "r²SCAN bulk modulus, under a uniform stretch with no relaxation, GPa": 436, "supercell": "96 sites, about 11 Å or more from their images"}, "traps": "In r²SCAN, a vacancy binds this guest by 0.95 eV. Such traps lower the effective diffusivity, but not the steady permeation by interstitials.", "values": {"migration barrier along [0 0 1], eV": {"static": {"r²SCAN": 0.42, "r²SCAN+rVV10": 0.44, "PBEsol": 0.5, "RPBE": 0.41}, "with zero-point energies": {"r²SCAN": 0.49, "r²SCAN+rVV10": 0.51, "PBEsol": 0.58, "RPBE": 0.48}}, "migration barrier in all three dimensions, eV": {"static": {"r²SCAN": 0.72, "r²SCAN+rVV10": 0.74, "PBEsol": 0.79, "RPBE": 0.68}, "with zero-point energies": {"r²SCAN": 0.8, "r²SCAN+rVV10": 0.82, "PBEsol": 0.86, "RPBE": 0.75}}, "agreement": "r²SCAN, r²SCAN+rVV10, PBEsol and RPBE put the lowest static barrier from 0.41 to 0.50 eV, a spread of 21% of r²SCAN's value.", "diffusivity in the fastest direction": {"direction, in r²SCAN at 400 °C": "along [0 0 1]", "log₁₀ D, with D in m²/s": {"100 °C": {"r²SCAN": -13.1, "r²SCAN+rVV10": -13.3, "PBEsol": -14.3, "RPBE": -13.0}, "400 °C": {"r²SCAN": -10.1, "r²SCAN+rVV10": -10.2, "PBEsol": -10.7, "RPBE": -10.0}, "800 °C": {"r²SCAN": -8.7, "r²SCAN+rVV10": -8.8, "PBEsol": -9.1, "RPBE": -8.6}}, "activation energy at 400 °C, eV": {"r²SCAN": 0.5, "r²SCAN+rVV10": 0.52, "PBEsol": 0.58, "RPBE": 0.49}, "log₁₀ D₀ at 400 °C, with D₀ in m²/s": {"r²SCAN": -6.3, "r²SCAN+rVV10": -6.3, "PBEsol": -6.3, "RPBE": -6.3}}, "diffusivity in the slowest direction": {"direction, in r²SCAN at 400 °C": "within the (0 0 1) plane", "log₁₀ D, with D in m²/s": {"100 °C": {"r²SCAN": -17.0, "r²SCAN+rVV10": -17.3, "PBEsol": -17.9, "RPBE": -16.4}, "400 °C": {"r²SCAN": -12.1, "r²SCAN+rVV10": -12.3, "PBEsol": -12.6, "RPBE": -11.8}, "800 °C": {"r²SCAN": -9.9, "r²SCAN+rVV10": -10.0, "PBEsol": -10.2, "RPBE": -9.7}}, "activation energy at 400 °C, eV": {"r²SCAN": 0.8, "r²SCAN+rVV10": 0.83, "PBEsol": 0.87, "RPBE": 0.76}, "log₁₀ D₀ at 400 °C, with D₀ in m²/s": {"r²SCAN": -6.1, "r²SCAN+rVV10": -6.1, "PBEsol": -6.1, "RPBE": -6.1}}, "r²SCAN's diffusivity of deuterium over that of H": {"100 °C": 1.62, "400 °C": 1.02, "800 °C": 0.84}, "log₁₀ of the permeability in the fastest direction, in atoms m⁻¹ s⁻¹": {"under H₂": {"100 °C": {"r²SCAN": -0.1, "r²SCAN+rVV10": 0.2, "PBEsol": 1.7, "RPBE": -1.2}, "400 °C": {"r²SCAN": 8.5, "r²SCAN+rVV10": 8.7, "PBEsol": 9.5, "RPBE": 7.9}, "800 °C": {"r²SCAN": 12.5, "r²SCAN+rVV10": 12.6, "PBEsol": 13.1, "RPBE": 12.1}}}}, "the lowest form, in r²SCAN": {"form": "The guest lies 1.92 Å from the nearest site, which is one of Os.", "guest's nearest atoms' distances, Å": {"Os": [1.96, 1.96, 1.96, 1.96, 1.96, 1.96]}, "guest's Bader charge, e": -0.15, "guest's Bader volume, Å³": 2.2, "quanta of the guest's vibrations, meV": [95, 118, 118], "relaxation volume, Å³": 2.2, "strain energy of the fixed cell, eV": 0.0, "atoms around the guest (x y z from it, Å)": "Os 0.00 1.62 -1.10; Os -1.40 -0.81 -1.10; Os 1.40 -0.81 -1.10; Os -1.40 0.81 1.10; Os 1.40 0.81 1.10; Os 0.00 -1.62 1.10; Os -2.75 1.59 -1.09; Os 2.75 1.59 -1.09; Os 0.00 -3.17 -1.09; Os 0.00 3.17 1.09; Os 2.75 -1.59 1.09; Os -2.75 -1.59 1.09"}, "the highest saddle for travel along [0 0 1], in r²SCAN": {"on a hop in which": "the guest moves 2.16 Å", "form": "The guest lies 1.58 Å from the nearest site, which is one of Os.", "guest's nearest atoms' distances, Å": {"Os": [1.69, 1.69, 1.69]}, "guest's Bader charge, e": -0.21, "guest's Bader volume, Å³": 2.3, "quanta of the guest's vibrations across the path, meV": [238, 238], "relaxation volume, Å³": 3.1, "strain energy of the fixed cell, eV": 0.01, "atoms around the guest (x y z from it, Å)": "Os 0.00 1.69 0.00; Os -1.46 -0.84 0.00; Os 1.46 -0.84 0.00; Os -1.38 0.79 2.16; Os 1.38 0.79 2.16; Os 0.00 -1.59 2.16; Os -1.38 0.79 -2.16; Os 1.38 0.79 -2.16; Os 0.00 -1.59 -2.16; Os -2.75 1.59 0.00; Os 2.75 1.59 0.00; Os 0.00 -3.18 0.00"}, "the highest saddle for travel in all three dimensions, in r²SCAN": {"on a hop in which": "the guest moves 1.69 Å", "form": "The guest lies 1.55 Å from the nearest site, which is one of Os.", "guest's nearest atoms' distances, Å": {"Os": [1.67, 1.67, 1.69]}, "guest's Bader charge, e": -0.22, "guest's Bader volume, Å³": 2.3, "quanta of the guest's vibrations across the path, meV": [238, 245], "relaxation volume, Å³": 3.5, "strain energy of the fixed cell, eV": 0.01, "atoms around the guest (x y z from it, Å)": "Os 1.48 -0.27 0.74; Os -1.48 -0.27 0.74; Os 0.00 0.58 -1.58; Os 0.00 2.16 0.69; Os 0.00 -2.61 0.69; Os 1.38 -1.82 -1.48; Os -1.38 -1.82 -1.48; Os 0.00 0.55 2.84; Os 2.75 0.55 -1.49; Os -2.75 0.55 -1.49"}, "path": {"about": "These hops can be repeated without end, with any steps between forms that differ by under 0.35 Å, which are taken to have no barrier and aren't listed. Energies here are r²SCAN's with the quicker settings, which can be 0.1 eV or more off, over form A, which is the lowest. A form with no energy wasn't fully relaxed in DFT, and its shape may be a learned potential's.", "forms": {"A": {"energy, eV": 0.0, "form": "The guest lies 1.92 Å from the nearest site, which is one of Os.", "guest's nearest atoms' distances, Å": {"Os": [1.96, 1.96, 1.96, 1.96, 1.96, 1.96]}}}, "hops": [{"from": "A", "to": "A", "in which": "the guest moves 2.16 Å", "top, eV": 0.41}]}, "run_times": ["a perfect crystal, relaxed in r²SCAN in VASP, 3 runs (2 atoms): 108 to 177 s each on 32 vCPUs (AMD EPYC).", "a perfect crystal, relaxed in PBEsol in VASP, 2 runs (2 atoms): 69 to 79 s each on 32 vCPUs (AMD EPYC).", "a perfect crystal, relaxed in RPBE in VASP, 2 runs (2 atoms): 114 to 118 s each on 32 vCPUs (AMD EPYC).", "a perfect crystal, relaxed in r²SCAN+rVV10 in VASP, 2 runs (2 atoms): 134 s each on 32 vCPUs (AMD EPYC, Intel Xeon).", "a reference gas, relaxed in r²SCAN in VASP, with its vibrations (2 atoms): 197 s on 16 vCPUs (AMD EPYC).", "a reference gas, relaxed in PBEsol in VASP, with its vibrations (2 atoms): 195 s on 16 vCPUs (AMD EPYC).", "a reference gas, relaxed in RPBE in VASP, with its vibrations (2 atoms): 90 s on 16 vCPUs (AMD EPYC).", "a reference gas, relaxed in r²SCAN+rVV10 in VASP, with its vibrations (2 atoms): 550 s on 16 vCPUs (AMD EPYC).", "single points in r²SCAN and r²SCAN+rVV10 in VASP, with Bader charges by critic2, and r²SCAN's levels on the fine mesh, 5 runs (96 to 97 atoms): 2,388 to 3,881 s each on 32 vCPUs (AMD EPYC).", "a PBEsol single point in VASP, on the coarse mesh, 5 runs (96 to 97 atoms): 888 to 1,349 s each on 16 vCPUs (AMD EPYC, Intel Xeon).", "a RPBE single point in VASP, on the coarse mesh, 5 runs (96 to 97 atoms): 1,015 to 1,323 s each on 16 vCPUs (AMD EPYC, Intel Xeon).", "a search for forms and paths with the learned potential PET-OMat-S 1.0, which only proposes structures (97 atoms): 268 s on 8 vCPUs (AMD EPYC).", "a search for forms and paths with the learned potential PET-MAD-S 1.6, which only proposes structures (97 atoms): 500 s on 8 vCPUs (AMD EPYC).", "the choice of the next runs, with any further paths from the learned potential PET-OMat-S 1.0, 5 runs: 2 s each on 4 vCPUs (AMD EPYC, Intel Xeon).", "a r²SCAN single point in VASP, to screen a proposed structure, 7 runs (97 atoms): 875 to 1,582 s each on 16 vCPUs (AMD EPYC, Intel Xeon).", "a r²SCAN relaxation in VASP, with the guest's force constants (97 atoms): 4,402 s on 32 vCPUs (AMD EPYC).", "a r²SCAN search for a saddle in VASP, with the guest's force constants and a descent to its ends, 3 runs (97 atoms): 4,294 to 6,860 s each on 32 vCPUs (AMD EPYC, Intel Xeon).", "PBEsol single points in VASP, with and without spin, 2 runs (97 atoms): 2,712 to 3,381 s each on 16 vCPUs (AMD EPYC)."]}